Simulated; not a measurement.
{"property": "nucleation of a metal on a surface: a small cluster, flat against heaped", "metal": "Nb", "atoms": 2, "substrate": "bare AlN(10-10)", "series": ["Nb clusters on bare AlN(10-10), by the number of atoms", "Clusters of 2 atoms on bare AlN(10-10), by the metal", "Clusters of 2 Nb atoms, by the substrate"], "slab": "The slab was cut from the bulk crystal, with 4 bilayers and a bare, relaxed back. The lowest 2 are held. Its cell has 96 atoms.", "method": "Plane-wave PAW DFT, with a dipole correction, a 2×2 k-mesh and 0.03 eV of Gaussian smearing, from which the energies are extrapolated to none. r²SCAN+rVV10 (cutoff 510 eV) chose the structures. PBEsol (510 eV) and rev-vdW-DF2 (510 eV) relaxed those again wherever they give a value, with no wider search. All are on r²SCAN+rVV10's lattice. HSE06+D3(BJ) (510 eV) gives single points on r²SCAN+rVV10's structures. In the DFT code each final energy had a search for lower electronic states with collinear spins, which doesn't try every magnetic order. There is no spin–orbit, zero-point or thermal term, and no vibrations were calculated. The free atom is in each method's lowest state, which needn't be the real atom's.", "search": "The learned potentials PET-MAD-S v1.6.0 and PET-OMat-S v1.0.0 (with D3) and a third one relaxed 350 random, grown and altered starts, and any that split or came within 4.3 Å of its periodic image was dropped. r²SCAN+rVV10 at 450 eV on a 1×1 k-mesh shifted off Γ began to relax 10 of their low structures, and went on with 5, of which 2 had the full settings. A potential also chose some of the relaxations' steps, but every structure here ends on DFT's own forces (at most 0.06 eV/Å, or 0.08 in the other relaxed methods). In PBEsol and rev-vdW-DF2 the lone adatom is a lower one, at another site or spin than the one that is printed, from a separate search for its diffusion in the same cell. The clusters had no such search, so that is left out of the agreement on the binding's sign.", "definitions": "A cluster is heaped if an atom sits on top of others, or stands over 1.2 Å above one and clearly further from the slab, so an upright one counts. Any other is called flat, and can be tilted, puckered or even three-dimensional. Either may be a saddle. One under which a bond of the slab has parted counts apart, as reacted. Reactions, alloying and defects weren't searched for. But for their difference, the energies are of the lower of flat and heaped, and a positive binding is a gain.", "known_errors": "This method missed our own marks against measurements. In r²SCAN+rVV10, dimers' binding on metals had a median error of 47% (0.09 eV; always guessing the measured median gives 34%), too strong in 6 of 14, with the right sign in 10 of 11 changes over 0.1 eV. Lone atoms' binding, nearly all on metals, had a median error of 26% (0.53 eV; always guessing the measured median gives 15%), too strong in 21 of 26, with the right sign in 48 of 62 changes over 0.1 eV. Whether the flat cluster of six is the lower gave the observed wetting in 50 of 59 pairs, and wrongly said 'wets' in 9 and 'does not wet' in 0, while guessing that metals alone are wetted gets 50. No nitride, silica or passivated face was among these. A search of twice the effort from another seed, on 25 random pairs of this sort, ended over 0.1 eV lower for 8 of 129 structures and as much higher for 1 (by at most 1.2 eV, or 11% of that one's binding against free atoms). It found 6 forms that the first hadn't, and missed 3. With a denser mesh (and a metal one layer thicker) or a wider sheet, the binding per atom of 12 clusters of four against free atoms moved by at most 0.09 eV (2%). Heaped less flat moved by at most 0.11 eV (10% of its mean size), but for one case whose new search missed the lowest heap, by 2.0 eV.", "doubts": ["Some of these results are doubtful; see the notes after them."], "energies_eV": {"binding per atom, against lone adatoms": {"r²SCAN+rVV10": 0.61, "PBEsol": 0.71, "rev-vdW-DF2": 0.69, "HSE06+D3(BJ)": 0.63}, "binding of the last atom, against a lone adatom": {"r²SCAN+rVV10": 1.21, "PBEsol": 1.42, "rev-vdW-DF2": 1.39, "HSE06+D3(BJ)": 1.26}, "energy per atom over the bulk metal": {"r²SCAN+rVV10": 2.42, "PBEsol": 2.61, "rev-vdW-DF2": 2.47}, "binding per atom, against free atoms": {"r²SCAN+rVV10": 4.34, "PBEsol": 5.09, "rev-vdW-DF2": 4.87, "HSE06+D3(BJ)": 4.46}}, "agreement_on_the_sign": {"binding per atom, against lone adatoms": "all 2 methods agree"}, "forms_not_found": {"heaped": "Of the heaped structures that r²SCAN+rVV10 followed, 2 became flat."}, "structures_in_r²SCAN+rVV10": {"surface_cell_ang": [[10.56, 0.0], [-4.69, 8.77]], "flat": {"shape": "a line", "raised_atoms": 0, "distances_between_neighbours_ang": [2.35], "each_atom's_nearest_in_the_slab_ang": ["Al 2.56, Al 2.56, N 2.62", "N 2.27, N 2.27"], "heights_over_the_clean_slab's_highest_atom_but_H_ang": [1.73, 1.7], "largest_move_of_a_slab_atom_but_H_ang": 0.22, "bader_charge_e": 0.12, "atoms'_Hirshfeld_moments_muB": [0.9, 0.9], "moment_of_the_cell_muB": 2.0, "highest_filled_and_lowest_empty_level_on_the_mesh_from_the_vacuum_eV": [-3.88, -2.81], "binding_within_the_cluster_lifted_off_and_frozen_eV": 2.98, "binding_of_that_frozen_cluster_to_the_slab_eV": 5.7, "distance_to_its_periodic_image_ang": 7.6, "atoms_from_its_middle_ang": ["Nb 0.55 -1.04 0.02", "Nb -0.55 1.04 -0.02"], "nearest_slab_atoms_ang": ["N -2.10 0.80 -1.66", "N 0.50 2.19 -1.66", "Al 1.48 0.61 -1.72", "Al -1.33 -0.89 -1.72", "N 0.40 -0.76 -2.59", "Al -1.08 2.02 -2.61", "Al 1.29 -2.41 -2.57", "N 2.90 -2.18 -1.71", "N 0.20 -3.62 -1.71"]}}, "states_in_HSE06+D3(BJ)": {"flat": {"moment_of_the_cell_muB": 2.0, "highest_filled_and_lowest_empty_level_on_the_mesh_from_the_vacuum_eV": [-4.07, -2.51]}, "clean slab": {"band_edges_from_the_vacuum_on_a_2x2_mesh_through_Gamma_eV": [-6.3, -2.43]}}, "lone_adatom": {"binding_against_the_free_atom_eV": {"r²SCAN+rVV10": 3.73, "PBEsol": 4.39, "rev-vdW-DF2": 4.18, "HSE06+D3(BJ)": 3.83}, "in_r²SCAN+rVV10": {"each_atom's_nearest_in_the_slab_ang": ["N 2.15, N 2.15"], "heights_over_the_clean_slab's_highest_atom_but_H_ang": [1.61], "largest_move_of_a_slab_atom_but_H_ang": 0.28, "bader_charge_e": 0.42, "atoms'_Hirshfeld_moments_muB": [2.3], "moment_of_the_cell_muB": 3.0, "highest_filled_and_lowest_empty_level_on_the_mesh_from_the_vacuum_eV": [-3.71, -2.79]}}, "free_atom's_unpaired_electrons": {"r²SCAN+rVV10": 5.0, "PBEsol": 5.0, "rev-vdW-DF2": 5.0, "HSE06+D3(BJ)": 5.0}, "bulk_metal_cohesive_energy_eV": {"r²SCAN+rVV10": 6.76, "PBEsol": 7.7, "rev-vdW-DF2": 7.34}, "clean_slab_in_r²SCAN+rVV10": {"band_edges_from_the_vacuum_on_a_2x2_mesh_through_Gamma_eV": [-5.83, -2.68]}, "notes_on_the_results": {"doubts": ["The program questioned the state or energy of the free atom in PBEsol (fractionally_occupied_shell) and the free atom in rev-vdW-DF2 (fractionally_occupied_shell)."]}, "run_times": ["relaxations with a learned potential, and not DFT, 5 runs (97 to 98 atoms): 1 to 9 s each on one shared H100.", "search for a cluster's structures on the learned potential PET-MAD-S v1.6.0, 2 runs (97 to 98 atoms): 173 to 370 s each on 8 vCPUs (Intel Xeon).", "search for a cluster's structures on the learned potential PET-OMat-S v1.0.0, 2 runs (97 to 98 atoms): 140 to 398 s each on 8 vCPUs (AMD EPYC, Intel Xeon).", "r²SCAN+rVV10 points of a first look at a cluster, in the DFT code, 10 runs (97 to 98 atoms): 12 to 17 s each on one H100.", "r²SCAN+rVV10 points of a first look at a cluster (first steps chosen on PET-MAD-S v1.6.0, corrected to them), in the DFT code, 3 runs (97 to 98 atoms): 20 to 24 s each on one H100.", "r²SCAN+rVV10 points of a first look at a cluster (first steps chosen on PET-OMat-S v1.0.0, corrected to them), in the DFT code, 7 runs (97 to 98 atoms): 18 to 30 s each on one H100.", "r²SCAN+rVV10 points that relax a cluster (first steps chosen on PET-OMat-S v1.0.0, corrected to them), in the DFT code, 4 runs (97 to 98 atoms): 17 to 92 s each on one H100.", "r²SCAN+rVV10 points that relax a cluster, in the DFT code, 3 runs (97 to 98 atoms): 12 to 14 s each on one H100.", "r²SCAN+rVV10 points that relax a cluster (first steps chosen on PET-MAD-S v1.6.0, corrected to them), in the DFT code, 3 runs (97 to 98 atoms): 26 to 32 s each on one H100.", "r²SCAN+rVV10 points that relax a cluster, with the search for lower states, in the DFT code (98 atoms): 19 s on one H100.", "r²SCAN+rVV10 points that relax a cluster, with the search for lower states (first steps chosen on PET-OMat-S v1.0.0, corrected to them), in the DFT code, 2 runs (97 to 98 atoms): 29 to 34 s each on one H100.", "PBEsol points that relax a cluster, with the search for lower states, in the DFT code (98 atoms): 26 s on one H100.", "rev-vdW-DF2 points that relax a cluster, with the search for lower states, in the DFT code (98 atoms): 30 s on one H100.", "HSE06+D3(BJ) single point of a cluster on its slab, with the search for lower states, in the DFT code, 2 runs (97 to 98 atoms): 35 to 45 s each on one H100.", "r²SCAN+rVV10 single points of a cluster lifted off its slab, with the search for lower states, in the DFT code (2 atoms): 18 s on one H100.", "r²SCAN+rVV10 relaxation of a clean slab (96 atoms): 105 s on 16 vCPUs (AMD EPYC).", "test of whether clusters break a slab's bonds, on the learned potential PET-MAD-S v1.6.0 (100 atoms): 172 s on 4 vCPUs (AMD EPYC).", "test of whether clusters break a slab's bonds, on the learned potential PET-OMat-S v1.0.0 (100 atoms): 153 s on 4 vCPUs (AMD EPYC).", "drawing of a cluster's random starts, 8 runs (97 to 100 atoms): 3 to 4 s each on 4 vCPUs (AMD EPYC).", "PBEsol relaxation of a clean slab, 2 runs (96 atoms): 12 to 35 s each on 16 vCPUs (AMD EPYC).", "PBEsol points that relax a cluster, with the search for lower states (first steps chosen on PET-OMat-S v1.0.0, corrected to them), in the DFT code (97 atoms): 28 s on one H100.", "rev-vdW-DF2 relaxation of a clean slab, 2 runs (96 atoms): 19 to 56 s each on 16 vCPUs (AMD EPYC).", "rev-vdW-DF2 points that relax a cluster, with the search for lower states (first steps chosen on PET-OMat-S v1.0.0, corrected to them), in the DFT code (97 atoms): 29 s on one H100.", "r²SCAN+rVV10 single point of a clean slab, with the search for lower states, in the DFT code (96 atoms): 53 s on 16 vCPUs (AMD EPYC).", "r²SCAN+rVV10 states of a free atom in the DFT code (1 atoms): 89 s on 8 vCPUs (AMD EPYC).", "r²SCAN+rVV10 relaxation of a bulk metal in the DFT code (1 atoms): 17 s on 8 vCPUs (AMD EPYC).", "r²SCAN+rVV10 single point of a clean slab, for its band edges, in the DFT code (96 atoms): 10 s on one H200.", "PBEsol single point of a clean slab, with the search for lower states, in the DFT code (96 atoms): 61 s on 16 vCPUs (AMD EPYC).", "PBEsol states of a free atom in the DFT code (1 atoms): 17 s on 8 vCPUs (AMD EPYC).", "PBEsol relaxation of a bulk metal in the DFT code (1 atoms): 14 s on 8 vCPUs (AMD EPYC).", "rev-vdW-DF2 single point of a clean slab, with the search for lower states, in the DFT code (96 atoms): 62 s on 16 vCPUs (AMD EPYC).", "rev-vdW-DF2 states of a free atom in the DFT code (1 atoms): 48 s on 8 vCPUs (AMD EPYC).", "rev-vdW-DF2 relaxation of a bulk metal in the DFT code (1 atoms): 13 s on 8 vCPUs (AMD EPYC).", "HSE06+D3(BJ) single point of a clean slab, with the search for lower states, in the DFT code (96 atoms): 27 s on one H200.", "HSE06+D3(BJ) states of a free atom in the DFT code (1 atoms): 251 s on 8 vCPUs (AMD EPYC).", "HSE06+D3(BJ) single point of a clean slab, for its band edges, in the DFT code (96 atoms): 9 s on one H100."]}